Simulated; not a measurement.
{"formula": "La2CoSi3", "space_group": "P6/mmm", "property": "plasma frequency and Fermi velocity", "method": {"name": "r²SCAN", "program": "The DFT code and BoltzTraP2 26.3.1", "known_error": "In our tests on 28 metals, its plasma frequencies missed the measured ones by 13% in the median and were mostly too high, most of all in the magnets Fe and FeSn, at 1.7 and 2.6 times the measured."}, "notes": ["BoltzTraP2 interpolated the bands from 3528 irreducible k-points. The sums over the Fermi surface are at 300 K, without spin–orbit coupling, averaged over magnetic domains. The plasma frequency is Drude's, unscreened. All electrons are taken to have one mean free path λ, which isn't calculated. Correlations that make electrons heavier are left out.", "These are the figures of the magnetic order that is given, and can change much with that order."], "caution": "The crystal's structure or ground state is in some doubt; see the notes after the results.", "structure": {"cell": {"a": 8.142, "c": 4.402}, "sites": [["La", "1a", 0, 0, 0], ["La", "3f", 0.5, 0, 0], ["Co", "2d", "1/3", "2/3", 0.5], ["Si", "6m", 0.1712, 0.3424, 0.5]], "relaxed_in": "r²SCAN", "starting_structure": "a guess, made by putting other elements into a structure that a learned potential had relaxed, and scaling its cell"}, "values": {"plasma_frequency_eV": 1.98, "rms_fermi_velocity_1e5_m_per_s": 2.49, "resistivity_times_mean_free_path_1e-16_ohm_m2": 34.4, "lowest_plasma_frequency_eV": 1.92, "highest_plasma_frequency_eV": 2.11, "resistivity_times_mean_free_path_along_best_axis_1e-16_ohm_m2": 28.9, "resistivity_times_mean_free_path_along_worst_axis_1e-16_ohm_m2": 38.0}, "ground_state": {"method": "r²SCAN", "program": "dft", "energy_above_hull_meV_per_atom": 0, "magnetic_order": "antiferromagnetic"}, "notes_on_the_results": {"notes": ["The plasma frequency is 1.92 eV in the ab plane and 2.11 along c, with a root mean square of 1.98. On their own k-mesh, these sums have 0.51 states per eV and atom at the Fermi level.", "The resistivity times λ is 38.0 × 10⁻¹⁶ Ω m² in the ab plane and 28.9 along c, with a harmonic mean of 34.4.", "The remaining notes are on the crystal's structure and ground state.", "Only some starts reach its moments, and DFT often gives such a metal moments that the real one lacks, so this one's may not be real.", "In its magnetic order, a distortion shifts atoms by up to 0.01 Å, which is averaged out in the structure that is given."]}, "run_times": {"this_property": ["r²SCAN single point with band energies, 21 runs (24 atoms, 216 k-points, spin-polarised): from 68 s (bands at 40 k-points) to 3.3 min (bands at 441 k-points) on 16 vCPUs (AMD EPYC), summing to 52 min.", "BoltzTraP2, band interpolation and Boltzmann transport, 5 runs (24 atoms): from 3 s (20 bands, 204 irreducible k-points) to 13 s (22 bands, 1,320 irreducible k-points) on 4 vCPUs (Intel Xeon), summing to 32 s.", "BoltzTraP2, band interpolation and Boltzmann transport (24 atoms, 22 bands, 3,528 irreducible k-points): 69 s on 32 vCPUs (AMD EPYC).", "Together these used 15 vCPU-hours."]}}